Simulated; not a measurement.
{"material": "Fd-3m Si(100) on Cmcm Sr₂Ta₂O₇(010)", "family": "junctions of semiconductors and insulators", "design": {"substrate": "Sr2Ta2O7", "film": "Si", "fit": 1}, "method": "One abrupt interface between two stoichiometric slabs in vacuum, at 0 K, with the film strained to the substrate. Indices are on the axes of each space group's standard setting. Each crystal was relaxed beforehand in r²SCAN+rVV10 in VASP. The learned potential PET-MAD ranked its faces and endings, and with D3 chose the arrangement, and but for magnetic metals and some other magnets set the film's thinning and inner displacements and each slab's far face, which DFT holds as they are. r²SCAN+rVV10 in our DFT code (PAW, 480 eV, dipole correction) relaxed up to 6 Å on each side of the interface, and the same atoms of each slab alone, for up to three pairs of endings. The values are those of the pair with the highest work of separation less the cost of its two cuts, which is the potential's less what the bare slabs gain in DFT. Band edges are those of the unstrained bulk crystals in HSE06, plus any spin–orbit shift from r²SCAN in VASP, lined up by the atoms' potentials in each slab's middle, and followed to the interface along any field there.", "check_against_measurements": {"summary": "The valence offsets were compared with published measurements on 103 pairs, whatever face was measured, and the conduction offsets on 40, many of them derived from measured gaps. They were 0.91 and 0.93 eV off (root mean square). Half of the valence offsets were within 0.38 eV, but 19 missed by over 1 eV, and the worst by 3.9 eV. Sorted afterwards, those with a face that is said to be made neutral by a partly filled plane, or with a warning of a field, did no better than predicting no change, and those with a gap of over 6 eV were about 1.2 eV off. The work and the dipole are unchecked. About a fifth of the library was added after this comparison: most of its magnets, ordered alloys and semimetals, every crystal of over 24 atoms, and those with Pr, Nd or a noble gas.", "properties": {"valence offset": {"bar": "missed, with a mean error in a change of 0.92 eV, against a bar of 0.35 and 1.76 for predicting no change", "least_change_taken_as_resolved": "0.95 eV"}, "conduction offset": {"bar": "missed, with a mean error in a change of 0.70 eV, against a bar of 0.35 and 1.42 for predicting no change", "least_change_taken_as_resolved": "0.95 eV"}}}, "known_limit": "Our DFT code often warns that a k-mesh, which is shifted off Γ, lacks the crystal's symmetry. For 107 bulk crystals with that warning, the HSE06 gaps were within 0.1 eV of VASP's. Its effect on the slabs is untested.", "warnings": ["Nothing tests how far the two crystals would react in time, or whether this interface could be grown. Other faces, endings or oxygen contents can give very different values."], "caution": "Some of these results are doubtful; see the notes after them.", "substrate": {"formula": "Sr2Ta2O7", "space_group": "Cmcm", "lattice_lengths_A": [3.955, 27.185, 5.689], "face": "(010)", "cells_in_the_ending": 1, "outer_planes_before_relaxing": "SrO₂, TaO at 1.6 Å", "on_the_relaxed_bare_face": "each element's outermost atom lies at a depth of 0.0 Å for O, 0.5 Å for Sr and 1.2 Å for Ta", "hse06_gap_eV": 4.36, "r2scan_rvv10_gap_without_spin_orbit_coupling_eV": 3.43, "spin_orbit_coupling_included": true, "bare_ionisation_energy_eV": 7.56, "bare_electron_affinity_eV": 3.21}, "film": {"formula": "Si", "space_group": "Fd-3m", "lattice_lengths_A": [5.431, 5.431, 5.431], "face": "(100)", "cells_in_the_ending": 1, "outer_planes_before_relaxing": "Si, Si at 1.4 Å, Si at 2.7 Å", "note": "The lattice lengths are the unstrained crystal's, and the bare levels the strained film's.", "hse06_gap_eV": 1.12, "r2scan_rvv10_gap_without_spin_orbit_coupling_eV": 0.72, "spin_orbit_coupling_included": false, "bare_ionisation_energy_eV": 5.59, "bare_electron_affinity_eV": 4.48}, "fit": "3 cells of Si(100) on 2 of Sr₂Ta₂O₇(010), with [011] along [100], in 45.0 Å² and 145 atoms; the film is strained by +3.0% and −1.2% in the plane and −0.7% along its normal", "values": {"valence_offset_eV": 3.7, "conduction_offset_eV": 0.45, "work_of_separation_J_per_m2": 0.94, "shortest_distance_across_A": 1.72, "interface_dipole_eV": 1.72, "alignment": "staggered (type II), with the lower conduction edge in Sr₂Ta₂O₇ and the higher valence edge in Si"}, "standard_errors": {"valence_offset_eV": 0.2, "conduction_offset_eV": 0.2, "interface_dipole_eV": 0.2}, "definitions": {"valence_offset_eV": "The film's valence edge less the substrate's.", "conduction_offset_eV": "The film's conduction edge less the substrate's.", "work_of_separation_J_per_m2": "The energy to part the interface into two relaxed slabs, with the film still strained.", "shortest_distance_across_A": "The shortest distance between an atom of the substrate and one of the film.", "interface_dipole_eV": "How far joining raises the film's levels against the substrate's, from where a common vacuum level puts them.", "standard_errors": "Rough allowances for tied endings, a field in a slab, charge in r²SCAN's bands or a semimetal's gap on the k-mesh. They aren't statistical, and leave out the method's own error."}, "search": ["the learned potential PET-MAD, with D3's dispersion, relaxed 32 placings, and has a work of separation of 0.97 J/m² for this one", "Sr₂Ta₂O₇ ends, before relaxing and in one cell of its face, in SrO₂, TaO at 1.6 Å", "Si ends, before relaxing and in one cell of its face, in Si, Si at 1.4 Å, Si at 2.7 Å", "the far face of Si, away from the interface, is capped with hydrogen, which the count of atoms includes"], "other_endings": [], "bonding": "shortest distance across 1.72 Å (Si–O, the film's atom first); contacts within 1.17 times their covalent radii and 0.7 Å of both atoms' shortest: Si–O 6.7 per nm² at 1.72–1.85 Å", "structure": {"cell_A": [[3.955, 0.0, 0.0], [0.0, 11.379, 0.0], [0.0, 0.0, 64.0]], "symbols": "Sr O O Ta O O O Ta Sr O O O O Sr Ta O O O Ta O O Sr Sr O O Ta O O O Ta Sr O O O O Sr Ta O O O Ta O O Sr Sr O O Ta O O O Ta Sr O O O O Sr Ta O O O Ta O O Sr Sr O O Ta O O O Ta Sr O O O O Sr Ta O O O Ta O O Sr Si Si Si Si Si Si Si Si Si Si Si Si Si Si Si Si Si H H Si Si Si Si Si Si Si Si Si Si Si Si Si Si Si Si Si H H Si Si Si Si Si Si Si Si Si Si Si Si Si Si Si Si Si H H", "substrate_atoms": 88, "positions_from_the_learned_potential_A": [[0.0, 4.26, 7.88], [1.98, 2.86, 7.37], [1.98, 11.35, 7.38], [1.98, 1.42, 8.49], [0.0, 1.42, 8.85], [1.97, 2.82, 10.21], [1.98, 0.03, 10.22], [1.98, 4.27, 11.44], [0.01, 1.42, 11.46], [0.0, 4.27, 11.65], [1.98, 2.84, 12.93], [1.98, 0.0, 12.93], [3.95, 1.42, 14.21], [3.95, 4.27, 14.39], [1.98, 1.42, 14.43], [1.98, 2.89, 15.64], [1.98, 5.64, 15.64], [3.95, 4.27, 17.0], [1.98, 4.27, 17.28], [1.98, 2.91, 18.56], [1.98, 5.63, 18.56], [3.95, 1.42, 18.72], [1.98, 4.27, 20.74], [0.0, 2.78, 20.9], [0.0, 0.06, 20.9], [0.0, 1.42, 22.17], [1.98, 1.42, 22.46], [3.95, 2.8, 23.82], [3.95, 0.05, 23.82], [0.0, 4.27, 25.03], [1.98, 1.42, 25.07], [1.98, 4.27, 25.24], [0.0, 2.84, 26.53], [0.0, 0.0, 26.53], [1.98, 1.39, 27.9], [1.97, 4.3, 27.88], [0.0, 1.42, 27.93], [3.94, 3.02, 29.07], [3.94, 5.81, 29.39], [1.96, 4.33, 30.55], [3.93, 4.13, 30.72], [3.94, 2.61, 31.69], [3.94, 5.33, 32.29], [1.94, 1.26, 31.15], [0.0, 9.95, 7.88], [1.98, 8.55, 7.37], [1.98, 5.66, 7.38], [1.98, 7.11, 8.49], [0.0, 7.11, 8.85], [1.97, 8.51, 10.21], [1.98, 5.72, 10.22], [1.98, 9.96, 11.44], [0.01, 7.11, 11.46], [0.0, 9.96, 11.65], [1.98, 8.53, 12.93], [1.98, 5.69, 12.93], [3.95, 7.11, 14.21], [3.95, 9.96, 14.39], [1.98, 7.11, 14.43], [1.98, 8.58, 15.64], [1.98, 11.33, 15.64], [3.95, 9.96, 17.0], [1.98, 9.96, 17.28], [1.98, 8.6, 18.56], [1.98, 11.32, 18.56], [3.95, 7.11, 18.72], [1.98, 9.96, 20.74], [0.0, 8.47, 20.9], [0.0, 5.75, 20.9], [0.0, 7.11, 22.17], [1.98, 7.11, 22.46], [3.95, 8.49, 23.82], [3.95, 5.74, 23.82], [0.0, 9.96, 25.03], [1.98, 7.11, 25.07], [1.98, 9.96, 25.24], [0.0, 8.53, 26.53], [0.0, 5.69, 26.53], [1.98, 7.13, 27.86], [1.98, 9.94, 27.96], [0.0, 7.13, 27.98], [0.01, 8.64, 29.25], [0.01, 0.08, 29.4], [2.0, 9.97, 30.65], [0.01, 9.93, 30.85], [0.03, 8.44, 32.12], [0.04, 11.31, 32.2], [1.92, 6.87, 31.65], [0.06, 4.91, 55.24], [2.04, 4.59, 53.99], [2.04, 6.49, 52.61], [0.06, 6.51, 51.29], [0.06, 4.61, 49.92], [2.04, 4.61, 48.6], [2.04, 6.51, 47.22], [0.06, 6.51, 45.9], [0.06, 4.61, 44.53], [2.04, 4.61, 43.21], [2.04, 6.51, 41.83], [0.06, 6.51, 40.51], [0.06, 4.61, 39.13], [2.05, 4.58, 37.78], [2.09, 6.55, 36.5], [0.12, 6.65, 35.19], [0.06, 4.77, 33.92], [0.06, 4.4, 56.63], [0.05, 6.39, 55.43], [0.06, 1.12, 55.24], [2.04, 0.8, 53.99], [2.04, 2.7, 52.61], [0.06, 2.72, 51.29], [0.06, 0.82, 49.92], [2.04, 0.82, 48.6], [2.04, 2.72, 47.22], [0.06, 2.72, 45.9], [0.06, 0.82, 44.53], [2.04, 0.82, 43.21], [2.04, 2.72, 41.83], [0.06, 2.72, 40.51], [0.06, 0.82, 39.13], [2.04, 0.85, 37.79], [2.09, 2.71, 36.31], [0.12, 2.63, 34.9], [3.43, 0.6, 33.76], [0.06, 0.6, 56.63], [0.05, 2.6, 55.43], [0.06, 8.71, 55.24], [2.04, 8.39, 53.99], [2.04, 10.28, 52.61], [0.06, 10.3, 51.29], [0.06, 8.41, 49.92], [2.04, 8.41, 48.6], [2.04, 10.3, 47.22], [0.06, 10.3, 45.9], [0.06, 8.41, 44.53], [2.04, 8.41, 43.21], [2.04, 10.3, 41.83], [0.06, 10.3, 40.51], [0.06, 8.41, 39.13], [2.03, 8.42, 37.87], [2.0, 10.28, 36.49], [0.0, 10.24, 35.18], [3.37, 8.43, 33.84], [0.06, 8.19, 56.63], [0.05, 10.18, 55.43]], "relaxed_positions_A": [[0.0, 4.26, 7.88], [1.98, 2.86, 7.37], [1.98, 11.35, 7.38], [1.98, 1.42, 8.49], [0.0, 1.42, 8.85], [1.97, 2.82, 10.21], [1.98, 0.03, 10.22], [1.98, 4.27, 11.44], [0.01, 1.42, 11.46], [0.0, 4.27, 11.65], [1.98, 2.84, 12.93], [1.98, 0.0, 12.93], [3.95, 1.42, 14.21], [3.95, 4.27, 14.39], [1.98, 1.42, 14.43], [1.98, 2.89, 15.64], [1.98, 5.64, 15.64], [3.95, 4.27, 17.0], [1.98, 4.27, 17.28], [1.98, 2.91, 18.56], [1.98, 5.63, 18.56], [3.95, 1.42, 18.72], [1.98, 4.27, 20.74], [0.0, 2.78, 20.9], [0.0, 0.06, 20.9], [0.0, 1.42, 22.17], [1.98, 1.42, 22.46], [3.95, 2.8, 23.82], [3.95, 0.05, 23.82], [0.0, 4.27, 25.03], [1.98, 1.42, 25.07], [1.98, 4.27, 25.24], [0.0, 2.84, 26.53], [0.0, 0.0, 26.53], [1.98, 1.42, 27.89], [1.96, 4.28, 27.9], [-0.0, 1.42, 27.95], [3.94, 3.07, 29.05], [3.94, 5.88, 29.45], [1.95, 4.35, 30.56], [3.92, 4.11, 30.72], [3.93, 2.58, 31.68], [3.9, 5.3, 32.34], [1.94, 1.24, 31.2], [0.0, 9.95, 7.88], [1.98, 8.55, 7.37], [1.98, 5.66, 7.38], [1.98, 7.11, 8.49], [0.0, 7.11, 8.85], [1.97, 8.51, 10.21], [1.98, 5.72, 10.22], [1.98, 9.96, 11.44], [0.01, 7.11, 11.46], [0.0, 9.96, 11.65], [1.98, 8.53, 12.93], [1.98, 5.69, 12.93], [3.95, 7.11, 14.21], [3.95, 9.96, 14.39], [1.98, 7.11, 14.43], [1.98, 8.58, 15.64], [1.98, 11.33, 15.64], [3.95, 9.96, 17.0], [1.98, 9.96, 17.28], [1.98, 8.6, 18.56], [1.98, 11.32, 18.56], [3.95, 7.11, 18.72], [1.98, 9.96, 20.74], [0.0, 8.47, 20.9], [0.0, 5.75, 20.9], [0.0, 7.11, 22.17], [1.98, 7.11, 22.46], [3.95, 8.49, 23.82], [3.95, 5.74, 23.82], [0.0, 9.96, 25.03], [1.98, 7.11, 25.07], [1.98, 9.96, 25.24], [0.0, 8.53, 26.53], [0.0, 5.69, 26.53], [1.98, 7.16, 27.84], [1.98, 9.94, 27.96], [0.0, 7.13, 28.0], [0.03, 8.7, 29.23], [0.02, 0.13, 29.43], [2.0, 10.0, 30.67], [0.01, 9.9, 30.86], [-0.0, 8.45, 32.13], [0.04, 11.31, 32.22], [1.88, 6.82, 31.67], [0.08, 4.91, 55.26], [2.06, 4.59, 54.01], [2.06, 6.49, 52.63], [0.08, 6.51, 51.32], [0.08, 4.61, 49.94], [2.06, 4.61, 48.62], [2.06, 6.51, 47.25], [0.08, 6.51, 45.93], [0.08, 4.61, 44.55], [2.06, 4.61, 43.23], [2.06, 6.51, 41.85], [0.08, 6.51, 40.54], [0.08, 4.61, 39.16], [2.07, 4.58, 37.79], [2.13, 6.55, 36.52], [0.17, 6.68, 35.2], [-0.05, 4.77, 33.97], [0.08, 4.4, 56.65], [0.07, 6.39, 55.45], [0.08, 1.12, 55.26], [2.06, 0.8, 54.01], [2.06, 2.7, 52.63], [0.08, 2.72, 51.32], [0.08, 0.82, 49.94], [2.06, 0.82, 48.62], [2.06, 2.72, 47.25], [0.08, 2.72, 45.93], [0.08, 0.82, 44.55], [2.06, 0.82, 43.23], [2.06, 2.72, 41.85], [0.08, 2.72, 40.54], [0.08, 0.82, 39.16], [2.05, 0.84, 37.81], [2.11, 2.7, 36.32], [0.15, 2.6, 34.88], [3.42, 0.57, 33.77], [0.08, 0.6, 56.65], [0.07, 2.6, 55.45], [0.08, 8.71, 55.26], [2.06, 8.39, 54.01], [2.06, 10.28, 52.63], [0.08, 10.3, 51.32], [0.08, 8.41, 49.94], [2.06, 8.41, 48.62], [2.06, 10.3, 47.25], [0.08, 10.3, 45.93], [0.08, 8.41, 44.55], [2.06, 8.41, 43.23], [2.06, 10.3, 41.85], [0.08, 10.3, 40.54], [0.08, 8.41, 39.16], [2.05, 8.42, 37.89], [2.01, 10.28, 36.5], [0.02, 10.2, 35.19], [3.27, 8.41, 33.86], [0.08, 8.19, 56.65], [0.07, 10.18, 55.45]], "largest_force_eV_per_A": 0.068}, "notes_on_the_results": {"warnings": ["Alone, the slab of Si has states deep in its gap, as a face that isn't fully reconstructed does. Its bare levels, the dipole and the work may therefore be far from a real surface's, and so may the line-up where the crystals hardly bond.", "In r²SCAN's narrower gaps the two crystals' bands overlap, so charge that passes between them may make the offsets too small."]}, "run_times": ["structure search with the learned potential PET-MAD and D3 (145 atoms): 329 s on 16 vCPUs (AMD EPYC).", "r²SCAN+rVV10 potentials and edges of a bulk crystal in our DFT code, 2 runs (2 to 22 atoms): 5 to 7 s each on 16 vCPUs (AMD EPYC, Intel Xeon).", "HSE06 band edges of a bulk crystal in our DFT code (22 atoms): 16 s on 60 vCPUs (Intel Xeon).", "HSE06 band edges of a bulk crystal in our DFT code (2 atoms): 6 s on 16 vCPUs (Intel Xeon).", "r²SCAN+rVV10 relaxation of a slab in our DFT code, 3 runs (57 to 145 atoms): 52 to 317 s each on 16 vCPUs (AMD EPYC).", "r²SCAN+rVV10 single point of a slab in our DFT code, 3 runs (57 to 145 atoms): 14 to 115 s each on 16 vCPUs (AMD EPYC)."]}